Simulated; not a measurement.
{"formula": "AlW4S8", "space_group": "F-43m", "property": "Bader charges", "method": {"name": "r²SCAN, with Bader's analysis of the density", "program": "our DFT code", "known_error": "In our tests on over 100 crystals, our DFT code's and VASP's mean charges of an element differed by 0.01 e in the median, and by about 0.3 e at most, in perchlorates, where our DFT code's match a calculation with all the electrons."}, "notes": ["Sites are numbered by element in the order of the structure's list, and are given only where an element's atoms differ by 0.05 e or more.", "A Bader charge is not an oxidation state: in a salt it's usually smaller, and in an alloy it also counts how the atoms share the space.", "Our own script averages the atoms' charges, and gives any maximum of the density on a bond between two like atoms of a non-metal or metalloid to those atoms.", "Electrons between the atoms, as in an electride, count as an atom's unless the density has a maximum there.", "The values leave out spin–orbit coupling."], "caution": "The crystal's structure or ground state is in some doubt; see the notes after the results.", "values": {"mean_charges_e": {"Al": 2.33, "W": 1.38, "S": -0.98}, "charges_of_unlike_sites_e": {"S1": -1.19, "S2": -0.77}, "mean_basin_volumes_Å3": {"Al": 5.5, "W": 13.2, "S": 21.7}}, "structure": {"cell": {"a": 9.76}, "sites": [["Al", "4a", 0, 0, 0], ["W", "16e", 0.3982, 0.3982, 0.3982], ["S", "16e", 0.1345, 0.1345, 0.1345], ["S", "16e", 0.6344, 0.6344, 0.6344]], "relaxed_in": "r²SCAN", "starting_structure": "a guess, made by putting other elements into a known structure and scaling its cell"}, "ground_state": {"method": "r²SCAN", "program": "our DFT code", "energy_above_hull_meV_per_atom": 72, "magnetic_order": "ferromagnetic"}, "notes_on_the_results": {"notes": ["The remaining notes are on the crystal's structure and ground state.", "DFT often gives a metal weak moments that the real one lacks, so this one's may not be real.", "The ground state's Fermi level lies about 0.1 eV below a gap of about 1.4 eV, with 1 hole between them for every 13 atoms."]}, "run_times": {"this_property": ["Our DFT code, r²SCAN single point with Bader charges (13 atoms, 7×7×7 k-mesh, spin-polarised): 58 s on 4 vCPUs (AMD EPYC)."]}}